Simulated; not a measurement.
{"property": "nucleation of a metal on a surface: a small cluster, flat against heaped", "metal": "Cu", "atoms": 5, "substrate": "monolayer MoS₂", "series": ["Cu clusters on monolayer MoS₂, by the number of atoms", "Clusters of 5 atoms on monolayer MoS₂, by the metal", "Clusters of 5 Cu atoms, by the substrate"], "slab": "It's one free-standing layer. Its cell has 48 atoms.", "method": "Plane-wave PAW DFT, with a dipole correction, a 2×2 k-mesh and 0.03 eV of Gaussian smearing, from which the energies are extrapolated to none. r²SCAN+rVV10 (cutoff 450 eV) chose the structures. PBEsol (420 eV) and rev-vdW-DF2 (420 eV) relaxed those again wherever they give a value, with no wider search. Each of these has its own lattice constant. In the DFT code each final energy had a search for lower electronic states with collinear spins, which doesn't try every magnetic order. There is no spin–orbit, zero-point or thermal term, and no vibrations were calculated. The free atom is in each method's lowest state, which needn't be the real atom's.", "search": "The learned potentials PET-MAD-S v1.6.0 and PET-OMat-S v1.0.0 (with D3) and a third one relaxed 470 random, grown and altered starts, and any that split or came within 4.3 Å of its periodic image was dropped. r²SCAN+rVV10 at 450 eV on a 1×1 k-mesh shifted off Γ began to relax 21 of their low structures, and went on with 8, of which 4 had the full settings. A potential also chose some of the relaxations' steps, but every structure here ends on DFT's own forces (at most 0.06 eV/Å, or 0.08 in the other relaxed methods).", "definitions": "A cluster is heaped if an atom sits on top of others, or stands over 1.2 Å above one and clearly further from the slab, so an upright one counts. Any other is called flat, and can be tilted, puckered or even three-dimensional. Either may be a saddle. One under which a bond of the slab has parted counts apart, as reacted. Reactions, alloying and defects weren't searched for. But for their difference, the energies are of the lower of flat and heaped, and a positive binding is a gain.", "known_errors": "This method missed our own marks against measurements. In r²SCAN+rVV10, dimers' binding on metals had a median error of 47% (0.09 eV; always guessing the measured median gives 34%), too strong in 6 of 14, with the right sign in 10 of 11 changes over 0.1 eV. Lone atoms' binding, nearly all on metals, had a median error of 26% (0.53 eV; always guessing the measured median gives 15%), too strong in 21 of 26, with the right sign in 48 of 62 changes over 0.1 eV. Whether the flat cluster of six is the lower gave the observed wetting in 50 of 59 pairs, and wrongly said 'wets' in 9 and 'does not wet' in 0, while guessing that metals alone are wetted gets 50. No nitride, silica or passivated face was among these. A search of twice the effort from another seed, on 25 random pairs of this sort, ended over 0.1 eV lower for 8 of 129 structures and as much higher for 1 (by at most 1.2 eV, or 11% of that one's binding against free atoms). It found 6 forms that the first hadn't, and missed 3. With a denser mesh (and a metal one layer thicker) or a wider sheet, the binding per atom of 12 clusters of four against free atoms moved by at most 0.09 eV (2%). Heaped less flat moved by at most 0.11 eV (10% of its mean size), but for one case whose new search missed the lowest heap, by 2.0 eV.", "energies_eV": {"heaped less flat, for the whole cluster (positive if flat is lower)": {"r²SCAN+rVV10": -0.02, "PBEsol": 0.0, "rev-vdW-DF2": 0.0}, "binding per atom, against lone adatoms": {"r²SCAN+rVV10": 0.75, "PBEsol": 0.72, "rev-vdW-DF2": 0.8}, "binding of the last atom, against a lone adatom": {"r²SCAN+rVV10": 1.18, "PBEsol": 1.14, "rev-vdW-DF2": 1.17}, "energy per atom over the bulk metal": {"r²SCAN+rVV10": 1.61, "PBEsol": 1.56, "rev-vdW-DF2": 1.4}, "binding per atom, against free atoms": {"r²SCAN+rVV10": 2.52, "PBEsol": 2.52, "rev-vdW-DF2": 2.2}, "binding against two clusters, of 3 and 2 atoms": {"r²SCAN+rVV10": 1.81, "PBEsol": 1.63, "rev-vdW-DF2": 1.59}}, "agreement_on_the_sign": {"heaped less flat, for the whole cluster (positive if flat is lower)": "too close to tell, as a value is within 0.05 eV of zero", "binding per atom, against lone adatoms": "all 3 methods agree"}, "structures_in_r²SCAN+rVV10": {"surface_cell_ang": [[12.69, 0.0], [6.34, 10.99]], "flat": {"shape": "planar", "raised_atoms": 0, "distances_between_neighbours_ang": [2.34, 2.34, 2.35, 2.35, 2.37, 2.37, 2.43], "each_atom's_nearest_in_the_slab_ang": ["S 2.21", "S 2.21", "S 2.37", "S 2.20", "S 2.20"], "heights_over_the_clean_slab's_highest_atom_but_H_ang": [2.14, 2.13, 2.38, 2.02, 2.02], "largest_move_of_a_slab_atom_but_H_ang": 0.05, "bader_charge_e": 0.71, "atoms'_Hirshfeld_moments_muB": [0.1, 0.1, 0.1, 0.1, 0.1], "moment_of_the_cell_muB": 1.0, "highest_filled_and_lowest_empty_level_on_the_mesh_from_the_vacuum_eV": [-4.41, -4.24], "binding_within_the_cluster_lifted_off_and_frozen_eV": 9.23, "binding_of_that_frozen_cluster_to_the_slab_eV": 3.37, "distance_to_its_periodic_image_ang": 8.0, "atoms_from_its_middle_ang": ["Cu 0.46 1.67 0.00", "Cu 1.68 -0.44 0.00", "Cu -0.65 -0.38 0.25", "Cu 0.42 -2.44 -0.12", "Cu -1.90 1.58 -0.12"], "nearest_slab_atoms_ang": ["S -2.49 2.23 -2.14", "S 0.69 -3.27 -2.14", "S 2.31 -0.51 -2.12", "S 0.72 2.25 -2.12", "S -0.92 -0.53 -2.10"]}, "heaped": {"shape": "three-dimensional", "raised_atoms": 1, "distances_between_neighbours_ang": [2.31, 2.31, 2.32, 2.37, 2.37, 2.42, 2.48, 2.48], "each_atom's_nearest_in_the_slab_ang": ["S 2.16", "S 2.16", "S 4.33", "S 2.24", "S 2.18"], "heights_over_the_clean_slab's_highest_atom_but_H_ang": [2.14, 2.14, 3.96, 2.13, 2.12], "largest_move_of_a_slab_atom_but_H_ang": 0.03, "bader_charge_e": 0.64, "atoms'_Hirshfeld_moments_muB": [0.1, 0.1, 0.1, 0.0, 0.0], "moment_of_the_cell_muB": 1.0, "highest_filled_and_lowest_empty_level_on_the_mesh_from_the_vacuum_eV": [-4.0, -3.78], "binding_within_the_cluster_lifted_off_and_frozen_eV": 8.89, "binding_of_that_frozen_cluster_to_the_slab_eV": 3.73, "distance_to_its_periodic_image_ang": 9.3, "atoms_from_its_middle_ang": ["Cu 0.76 -0.96 -0.36", "Cu -0.45 1.14 -0.36", "Cu -0.50 -0.29 1.46", "Cu 1.91 1.11 -0.37", "Cu -1.72 -0.99 -0.38"], "nearest_slab_atoms_ang": ["S -0.63 1.49 -2.48", "S 0.98 -1.30 -2.48", "S -2.21 -1.28 -2.49", "S 2.56 1.47 -2.49"]}}, "lone_adatom": {"binding_against_the_free_atom_eV": {"r²SCAN+rVV10": 1.78, "PBEsol": 1.8, "rev-vdW-DF2": 1.4}, "in_r²SCAN+rVV10": {"each_atom's_nearest_in_the_slab_ang": ["S 2.23, S 2.23, S 2.23"], "heights_over_the_clean_slab's_highest_atom_but_H_ang": [1.24], "largest_move_of_a_slab_atom_but_H_ang": 0.07, "bader_charge_e": 0.44, "atoms'_Hirshfeld_moments_muB": [0.3], "moment_of_the_cell_muB": 1.0, "highest_filled_and_lowest_empty_level_on_the_mesh_from_the_vacuum_eV": [-4.4, -4.04]}}, "free_atom's_unpaired_electrons": {"r²SCAN+rVV10": 1.0, "PBEsol": 1.0, "rev-vdW-DF2": 1.0, "HSE06+D3(BJ)": 1.0}, "bulk_metal_cohesive_energy_eV": {"r²SCAN+rVV10": 4.14, "PBEsol": 4.08, "rev-vdW-DF2": 3.6}, "clean_slab_in_r²SCAN+rVV10": {"band_edges_from_the_vacuum_on_a_3x3_mesh_through_Gamma_eV": [-6.16, -4.39]}, "other_runs": "Those of the lone adatom, the clean slab and the other references are in this pair's record of two atoms, and each smaller cluster's in its own.", "run_times": ["relaxations with a learned potential, and not DFT, 5 runs (53 atoms): 1 to 21 s each on one shared H100.", "search for a cluster's structures on the learned potential PET-MAD-S v1.6.0 (53 atoms): 200 s on 8 vCPUs (AMD EPYC).", "search for a cluster's structures on the learned potential PET-OMat-S v1.0.0 (53 atoms): 225 s on 8 vCPUs (AMD EPYC).", "r²SCAN+rVV10 points of a first look at a cluster, in the DFT code, 6 runs (53 atoms): 49 to 59 s each on 8 vCPUs (AMD EPYC).", "r²SCAN+rVV10 points of a first look at a cluster (first steps chosen on PET-OMat-S v1.0.0, corrected to them), in the DFT code, 8 runs (53 atoms): 59 to 83 s each on 8 vCPUs (AMD EPYC).", "r²SCAN+rVV10 points of a first look at a cluster (first steps chosen on PET-MAD-S v1.6.0, corrected to them), in the DFT code, 7 runs (53 atoms): 61 to 119 s each on 8 vCPUs (AMD EPYC, Intel Xeon).", "r²SCAN+rVV10 points that relax a cluster, in the DFT code, 3 runs (53 atoms): 83 to 89 s each on 8 vCPUs (AMD EPYC).", "r²SCAN+rVV10 points that relax a cluster (first steps chosen on PET-MAD-S v1.6.0, corrected to them), in the DFT code (53 atoms): 190 s on 8 vCPUs (AMD EPYC).", "r²SCAN+rVV10 points that relax a cluster (first steps chosen on PET-OMat-S v1.0.0, corrected to them), in the DFT code (53 atoms): 59 s on 8 vCPUs (AMD EPYC).", "r²SCAN+rVV10 points that relax a cluster, with the search for lower states (first steps chosen on PET-OMat-S v1.0.0, corrected to them), in the DFT code (53 atoms): 239 s on 16 vCPUs (AMD EPYC).", "r²SCAN+rVV10 points that relax a cluster, with the search for lower states, in the DFT code, 3 runs (53 atoms): 193 to 282 s each on 16 vCPUs (AMD EPYC).", "PBEsol points that relax a cluster, with the search for lower states (first steps chosen on PET-OMat-S v1.0.0, corrected to them), in the DFT code (53 atoms): 104 s on 16 vCPUs (AMD EPYC).", "rev-vdW-DF2 points that relax a cluster, with the search for lower states (first steps chosen on PET-OMat-S v1.0.0, corrected to them), in the DFT code (53 atoms): 267 s on 16 vCPUs (AMD EPYC).", "r²SCAN+rVV10 single points of a cluster lifted off its slab, with the search for lower states, in the DFT code, 2 runs (5 atoms): 47 to 58 s each on 8 vCPUs (AMD EPYC).", "PBEsol points that relax a cluster, with the search for lower states, in the DFT code (53 atoms): 150 s on 16 vCPUs (AMD EPYC).", "rev-vdW-DF2 points that relax a cluster, with the search for lower states, in the DFT code (53 atoms): 178 s on 16 vCPUs (AMD EPYC)."]}